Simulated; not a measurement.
{"material": "Fd-3m LaRu₂(100) on Pnma Sb₂Se₃(100)", "family": "metals on semiconductors and insulators", "design": {"substrate": "Sb2Se3", "film": "LaRu2", "fit": 1}, "method": "One abrupt interface between two stoichiometric slabs in vacuum, at 0 K, with the film strained to the substrate. Indices are on the axes of each space group's standard setting. Each crystal was relaxed beforehand in r²SCAN+rVV10 in VASP. The learned potential PET-MAD ranked its faces and endings, and with D3 chose the arrangement, and but for magnetic metals and some other magnets set the film's thinning and inner displacements and each slab's far face, which DFT holds as they are. r²SCAN+rVV10 in our DFT code (PAW, 480 eV, dipole correction) relaxed up to 6 Å on each side of the interface, and the same atoms of each slab alone, for up to three pairs of endings. The values are those of the pair with the highest work of separation less the cost of its two cuts, which is the potential's less what the bare slabs gain in DFT. Band edges are those of the unstrained bulk crystals in HSE06, plus any spin–orbit shift from r²SCAN in VASP, lined up by the atoms' potentials in each slab's middle, and followed to the interface along any field there.", "check_against_measurements": {"summary": "The barriers were compared with published measurements on 249 pairs, whatever face was measured and with a pair's two barriers related by its measured gap, and were 0.45 eV off for electrons and 0.53 for holes (root mean square), with the largest misses on wide gaps. Their differences between two substrates under one metal beat predicting none, though for electrons only narrowly without the gaps of over 5 eV, but those between two metals on one substrate didn't: they were 0.44 eV off against 0.38, though 70% of those measured at 0.2 eV or more had the right sign. The works were compared with those of 62 pairs, mostly from liquid drops on ceramics or glass and then raised by 28% (the median by which the solid metals' calculated surface energies exceed their liquids' measured surface tensions), and were 0.76 J/m² too high on average, most of all on nitrides, SiC and diamond, and their differences were worse than predicting none (1.04 against 0.54 J/m²). The dipole is unchecked. Where two metals' barriers were calculated to differ by 0.65 eV or more, the measured difference was typically a third of that, so a ranking of metals is the calculation's, and may not hold in real contacts. The 25 electron barriers that were calculated at 0.6 eV or less, with 1.5 eV or more for holes, were 0.5 eV too low on average. About a fifth of the library was added after this comparison: most of its magnets, ordered alloys and semimetals, every crystal of over 24 atoms, and those with Pr, Nd or a noble gas. Eleven electron barriers with those metals, seven of them Cr's, were then 0.77 eV off, or 0.43 without Cr on BN, which was 2.2 eV too low. Three more were stopped unfinished.", "properties": {"electron barrier": {"bar": "missed, with an error in a change of substrate of 0.63 eV, against a bar of 0.40 and 1.31 for predicting no change", "least_change_taken_as_resolved": "0.65 eV"}, "hole barrier": {"bar": "missed, with an error in a change of substrate of 0.80 eV, against a bar of 0.40 and 1.71 for predicting no change", "least_change_taken_as_resolved": "0.8 eV"}}, "failed": {"a barrier's change between two metals on one substrate": "an error of 0.44 eV, against a bar of 0.40 and 0.38 for predicting no change", "work of separation": "an error in a change of 1.04 J/m², against a bar of 0.45 and 0.54 for predicting no change"}}, "known_limit": "Against measurements of liquid metals on crystals with a gap, this method's works of separation did worse than predicting no change. They are those of ideal, clean faces, and can be many times the measured ones, above all on diamond, SiC and nitrides.", "warnings": ["Nothing tests how far the two crystals would react in time, or whether this interface could be grown. Other faces, endings or oxygen contents can give very different values."], "caution": "Some of these results are doubtful; see the notes after them.", "substrate": {"formula": "Sb2Se3", "space_group": "Pnma", "lattice_lengths_A": [11.993, 3.991, 11.636], "face": "(100)", "cells_in_the_ending": 1, "outer_planes_before_relaxing": "Se, SbSe at 0.9 Å, SbSe at 2.0 Å, SbSe at 3.0 Å", "on_the_relaxed_bare_face": "each element's outermost atom lies at a depth of 0.0 Å for Se and 0.9 Å for Sb", "hse06_gap_eV": 1.34, "r2scan_rvv10_gap_without_spin_orbit_coupling_eV": 1.12, "spin_orbit_coupling_included": true, "bare_ionisation_energy_eV": 5.47, "bare_electron_affinity_eV": 4.13}, "film": {"formula": "LaRu2", "space_group": "Fd-3m", "lattice_lengths_A": [7.657, 7.657, 7.657], "face": "(100)", "cells_in_the_ending": 1, "outer_planes_before_relaxing": "Ru, La at 1.0 Å, Ru₂ at 1.9 Å, La at 2.9 Å (the cut goes through a plane of Ru₂, and leaves it partly filled, with Ru)", "on_the_relaxed_bare_face": "each element's outermost atom lies at a depth of 0.0 Å for La and 0.1 Å for Ru", "note": "The lattice lengths are the unstrained crystal's, and the bare levels the strained film's.", "bare_work_function_eV": 3.28}, "fit": "3 cells of LaRu₂(100) on 2 of Sb₂Se₃(100), with [001] along [010], in 92.9 Å² and 143 atoms; the film is strained by +4.2% and +1.3% in the plane and −6.0% along its normal", "values": {"electron_barrier_eV": 0.75, "hole_barrier_eV": 0.59, "work_of_separation_J_per_m2": 2.95, "shortest_distance_across_A": 2.43, "interface_dipole_eV": -1.6}, "standard_errors": {}, "definitions": {"electron_barrier_eV": "The substrate's conduction edge less the Fermi level.", "hole_barrier_eV": "The Fermi level less the substrate's valence edge.", "work_of_separation_J_per_m2": "The energy to part the interface into two relaxed slabs, with the film still strained.", "shortest_distance_across_A": "The shortest distance between an atom of the substrate and one of the film.", "interface_dipole_eV": "How far joining raises the film's levels against the substrate's, from where a common vacuum level puts them."}, "search": ["the learned potential PET-MAD, with D3's dispersion, relaxed 32 placings of 3 pairs of endings, and has a work of separation of 2.54 J/m² for this one", "Sb₂Se₃ ends, before relaxing and in one cell of its face, in Se, SbSe at 0.9 Å, SbSe at 2.0 Å, SbSe at 3.0 Å", "LaRu₂ ends, before relaxing and in one cell of its face, in Ru, La at 1.0 Å, Ru₂ at 1.9 Å, La at 2.9 Å (the cut goes through a plane of Ru₂, and leaves it partly filled, with Ru)"], "other_endings": ["in the same DFT with LaRu₂ ending in La, Ru₂ at 1.0 Å, La at 1.9 Å, Ru₂ at 2.9 Å, which ranks 0.13 J/m² behind: electron barrier 0.62 eV, hole barrier 0.72 eV, dipole −1.97 eV and work of separation 2.68 J/m², with a bare work function of 2.79 eV for LaRu₂ and Ru–Se nearest across (its joined cell's furthest atom, of Se, moved 5.40 Å; less sure, for a rearranged joined cell, a rearranged bare slab, the start of a reaction or of mixing and a slab that may have changed form)", "in the same DFT with LaRu₂ ending in Ru₂, La at 1.0 Å, Ru₂ at 1.9 Å, La at 2.9 Å, which ranks 0.57 J/m² behind: electron barrier 0.64 eV, hole barrier 0.70 eV, dipole −1.03 eV and work of separation 2.24 J/m², with a bare work function of 3.75 eV for LaRu₂ and Ru–Se nearest across (its joined cell's furthest atom, of Se, moved 2.73 Å; less sure, for a rearranged joined cell and the start of a reaction or of mixing)"], "bonding": "shortest distance across 2.43 Å (Ru–Se, the film's atom first); contacts within 1.17 times their covalent radii and 0.7 Å of both atoms' shortest: Ru–Se 11.8 per nm² at 2.43–2.61 Å, Ru–Sb 9.7 per nm² at 2.59–2.86 Å, La–Se 11.8 per nm² at 2.93–3.14 Å, La–Sb 5.4 per nm² at 3.15–3.40 Å", "structure": {"cell_A": [[-7.983, 0.0, 0.0], [-3.991, -11.636, 0.0], [0.0, 0.0, 50.4]], "symbols": "Se Sb Se Se Sb Sb Se Se Sb Se Se Sb Se Se Sb Sb Se Se Sb Se Se Sb Se Se Sb Sb Se Se Sb Se Se Sb Se Se Sb Sb Se Se Sb Se Se Sb Se Se Sb Sb Se Se Sb Se Se Sb Se Se Sb Sb Se Se Sb Se Se Sb Se Se Sb Sb Se Se Sb Se Se Sb Se Se Sb Sb Se Se Sb Se Ru La Ru Ru La Ru Ru La Ru Ru La Ru Ru La Ru Ru La Ru Ru La Ru Ru La Ru Ru La Ru Ru La Ru Ru La Ru Ru La Ru Ru La Ru Ru La Ru Ru La Ru Ru La Ru Ru La Ru Ru La Ru Ru La Ru Ru La Ru Ru La Ru", "substrate_atoms": 80, "positions_from_the_learned_potential_A": [[-6.99, -9.42, 7.08], [-5.0, -11.11, 7.95], [-5.0, -6.36, 7.9], [-6.99, -1.55, 9.08], [-6.99, -7.59, 9.14], [-4.99, -3.76, 10.06], [-4.99, -10.14, 10.33], [-6.99, -5.22, 11.16], [-6.99, -0.42, 11.4], [-4.99, -2.25, 12.23], [-6.99, -8.07, 13.18], [-4.99, -6.26, 13.96], [-4.99, -11.0, 14.18], [-6.99, -4.33, 15.06], [-6.99, -9.64, 15.35], [-4.99, -2.0, 16.06], [-4.99, -7.3, 16.34], [-6.99, -0.63, 17.23], [-6.99, -5.38, 17.45], [-4.99, -3.57, 18.23], [-6.99, -9.39, 19.18], [-4.99, -11.2, 19.96], [-4.99, -6.45, 20.17], [-6.99, -1.49, 21.06], [-6.99, -7.81, 21.34], [-4.99, -3.82, 22.06], [-4.99, -10.15, 22.34], [-6.99, -5.18, 23.23], [-6.99, -0.44, 23.44], [-4.99, -2.25, 24.22], [-6.94, -7.89, 25.23], [-4.95, -5.54, 26.37], [-4.96, -10.7, 25.84], [-6.94, -4.41, 27.7], [-6.9, -9.41, 27.34], [-5.88, -1.15, 28.0], [-4.83, -7.42, 28.21], [-10.87, -9.73, 30.55], [-6.99, -5.6, 30.17], [-3.64, -1.07, 30.58], [-10.98, -9.42, 7.08], [-8.99, -11.11, 7.95], [-8.99, -6.36, 7.9], [-2.99, -1.55, 9.08], [-3.0, -7.59, 9.14], [-8.99, -3.76, 10.06], [-8.98, -10.14, 10.33], [-3.0, -5.22, 11.16], [-3.0, -0.42, 11.4], [-1.0, -2.25, 12.23], [-2.99, -8.07, 13.18], [-8.98, -6.26, 13.96], [-8.98, -11.0, 14.18], [-2.99, -4.33, 15.06], [-10.98, -9.64, 15.35], [-1.0, -2.0, 16.06], [-8.98, -7.3, 16.34], [-2.99, -0.63, 17.23], [-2.99, -5.38, 17.45], [-8.98, -3.57, 18.23], [-10.98, -9.39, 19.18], [-8.98, -11.2, 19.96], [-8.98, -6.45, 20.17], [-2.99, -1.49, 21.06], [-2.99, -7.81, 21.34], [-8.98, -3.82, 22.06], [-8.98, -10.15, 22.34], [-2.99, -5.18, 23.23], [-2.99, -0.44, 23.44], [-1.0, -2.25, 24.22], [-2.86, -7.77, 25.09], [-8.84, -6.16, 26.0], [-8.9, -11.01, 26.25], [-2.97, -4.16, 27.44], [-10.89, -9.27, 27.17], [-0.73, -0.87, 27.74], [-8.94, -7.63, 28.23], [-6.28, -8.6, 31.11], [-2.78, -5.11, 29.86], [-7.7, -2.16, 30.31], [-8.54, -8.17, 43.32], [-9.35, -11.27, 43.08], [-4.15, -2.48, 41.87], [-2.37, -0.83, 41.88], [-7.2, -9.48, 41.07], [-4.37, -0.6, 40.08], [-10.17, -10.48, 40.12], [-5.22, -11.43, 39.12], [-8.23, -10.47, 38.19], [-6.23, -0.75, 38.21], [-3.24, -1.74, 37.3], [-8.23, -8.53, 36.41], [-6.23, -10.45, 36.41], [-9.28, -11.43, 35.61], [-4.23, -10.6, 34.44], [-2.12, -0.63, 34.49], [-7.3, -9.59, 33.7], [-4.52, -0.58, 32.87], [-10.37, -10.5, 32.86], [-5.18, -11.33, 31.16], [-6.0, -0.41, 30.74], [-0.56, -0.41, 43.32], [-1.37, -3.52, 43.08], [-8.14, -6.36, 41.87], [-6.36, -4.71, 41.88], [-7.2, -1.73, 41.07], [-8.37, -4.47, 40.08], [-2.19, -2.72, 40.12], [-5.22, -3.67, 39.12], [-8.23, -2.71, 38.19], [-2.24, -4.63, 38.21], [-7.23, -5.62, 37.3], [-8.23, -0.77, 36.41], [-6.23, -2.69, 36.41], [-1.27, -3.68, 35.42], [-4.37, -2.69, 34.46], [-5.99, -4.6, 34.47], [-7.28, -1.77, 33.52], [-7.88, -5.0, 32.87], [-2.59, -2.25, 32.74], [-5.12, -3.45, 31.34], [-9.22, -3.71, 31.46], [-4.55, -4.29, 43.32], [-5.36, -7.39, 43.08], [-4.15, -10.24, 41.87], [-10.36, -8.59, 41.88], [-3.21, -5.61, 41.07], [-4.37, -8.35, 40.08], [-6.18, -6.6, 40.12], [-9.21, -7.55, 39.12], [-4.24, -6.59, 38.19], [-6.23, -8.51, 38.21], [-11.22, -9.49, 37.3], [-4.24, -4.65, 36.41], [-10.22, -6.57, 36.41], [-5.17, -7.61, 35.44], [-8.35, -6.75, 34.49], [-10.24, -8.34, 34.37], [-3.21, -5.55, 33.44], [-4.03, -8.42, 32.58], [-6.0, -6.65, 32.87], [-9.17, -7.54, 31.27], [-4.65, -6.75, 30.56]], "relaxed_positions_A": [[-6.99, -9.42, 7.08], [-5.0, -11.11, 7.95], [-5.0, -6.36, 7.9], [-6.99, -1.55, 9.08], [-6.99, -7.59, 9.14], [-4.99, -3.76, 10.06], [-4.99, -10.14, 10.33], [-6.99, -5.22, 11.16], [-6.99, -0.42, 11.4], [-4.99, -2.25, 12.23], [-6.99, -8.07, 13.18], [-4.99, -6.26, 13.96], [-4.99, -11.0, 14.18], [-6.99, -4.33, 15.06], [-6.99, -9.64, 15.35], [-4.99, -2.0, 16.06], [-4.99, -7.3, 16.34], [-6.99, -0.63, 17.23], [-6.99, -5.38, 17.45], [-4.99, -3.57, 18.23], [-6.99, -9.39, 19.18], [-4.99, -11.2, 19.96], [-4.99, -6.45, 20.17], [-6.99, -1.49, 21.06], [-6.99, -7.81, 21.34], [-4.99, -3.82, 22.06], [-4.99, -10.15, 22.34], [-6.99, -5.18, 23.23], [-6.99, -0.44, 23.44], [-4.99, -2.25, 24.22], [-6.59, -7.68, 25.34], [-4.54, -5.45, 26.71], [-4.65, -10.68, 26.02], [-6.61, -4.4, 28.04], [-6.69, -9.31, 27.38], [-6.32, -1.78, 27.43], [-4.66, -7.38, 28.48], [-11.41, -10.04, 30.51], [-6.34, -5.11, 31.9], [-4.49, 0.07, 29.81], [-10.98, -9.42, 7.08], [-8.99, -11.11, 7.95], [-8.99, -6.36, 7.9], [-2.99, -1.55, 9.08], [-3.0, -7.59, 9.14], [-8.99, -3.76, 10.06], [-8.98, -10.14, 10.33], [-3.0, -5.22, 11.16], [-3.0, -0.42, 11.4], [-1.0, -2.25, 12.23], [-2.99, -8.07, 13.18], [-8.98, -6.26, 13.96], [-8.98, -11.0, 14.18], [-2.99, -4.33, 15.06], [-10.98, -9.64, 15.35], [-1.0, -2.0, 16.06], [-8.98, -7.3, 16.34], [-2.99, -0.63, 17.23], [-2.99, -5.38, 17.45], [-8.98, -3.57, 18.23], [-10.98, -9.39, 19.18], [-8.98, -11.2, 19.96], [-8.98, -6.45, 20.17], [-2.99, -1.49, 21.06], [-2.99, -7.81, 21.34], [-8.98, -3.82, 22.06], [-8.98, -10.15, 22.34], [-2.99, -5.18, 23.23], [-2.99, -0.44, 23.44], [-1.0, -2.25, 24.22], [-2.62, -7.7, 25.25], [-8.6, -6.18, 26.1], [-8.59, -10.85, 26.21], [-2.67, -4.18, 28.1], [-10.5, -9.34, 27.27], [-0.9, -0.91, 27.92], [-8.6, -7.47, 28.43], [-6.42, -8.73, 31.01], [-2.64, -5.42, 30.69], [-8.37, -2.67, 30.38], [-8.84, -8.8, 43.49], [-9.65, -11.91, 43.24], [-4.45, -3.11, 42.03], [-2.67, -1.47, 42.05], [-7.5, -10.12, 41.23], [-4.68, -1.23, 40.24], [-10.48, -11.11, 40.29], [-5.52, -12.06, 39.28], [-8.53, -11.1, 38.35], [-6.53, -1.38, 38.37], [-3.54, -2.37, 37.46], [-8.53, -9.16, 36.57], [-6.53, -11.08, 36.58], [-9.53, -12.09, 35.64], [-4.39, -11.08, 34.52], [-2.14, -1.09, 34.73], [-7.48, -10.27, 33.77], [-4.93, -0.61, 32.1], [-10.69, -10.78, 32.75], [-5.73, -11.74, 31.12], [-6.82, -0.78, 29.91], [-0.86, -1.05, 43.49], [-1.67, -4.15, 43.24], [-8.44, -6.99, 42.03], [-6.67, -5.35, 42.05], [-7.5, -2.36, 41.23], [-8.67, -5.11, 40.24], [-2.49, -3.36, 40.29], [-5.52, -4.3, 39.28], [-8.53, -3.35, 38.35], [-2.54, -5.26, 38.37], [-7.53, -6.25, 37.46], [-8.53, -1.4, 36.57], [-6.53, -3.33, 36.58], [-1.52, -4.22, 35.5], [-4.91, -3.57, 34.82], [-6.72, -5.28, 34.62], [-7.28, -2.26, 33.27], [-8.77, -5.53, 32.85], [-3.66, -2.26, 33.27], [-4.72, -3.02, 30.04], [-9.91, -3.41, 32.15], [-4.85, -4.92, 43.49], [-5.66, -8.03, 43.24], [-4.45, -10.87, 42.03], [-10.66, -9.22, 42.05], [-3.51, -6.24, 41.23], [-4.68, -8.99, 40.24], [-6.48, -7.23, 40.29], [-9.51, -8.18, 39.28], [-4.54, -7.22, 38.35], [-6.53, -9.14, 38.37], [-11.52, -10.13, 37.46], [-4.54, -5.28, 36.57], [-10.52, -7.2, 36.58], [-5.51, -8.25, 35.63], [-8.7, -7.34, 34.59], [-10.38, -9.09, 34.56], [-3.71, -6.28, 33.74], [-4.62, -9.13, 32.64], [-6.65, -7.41, 33.13], [-9.32, -8.2, 31.39], [-4.77, -6.88, 30.87]], "largest_force_eV_per_A": 0.024}, "notes_on_the_results": {"warnings": ["The joined cell has rearranged, moving an atom of Se in Sb₂Se₃ by 4.0 Å and an atom of Ru in LaRu₂ by 2.9 Å, and another search could end elsewhere.", "The crystals have begun to react or mix, and the values include that. These atoms have lost at least half of their shortest bonds to their own crystal, and are bonded to the other: 4 Se of Sb₂Se₃ (from Sb to Ru), 2 Sb of Sb₂Se₃ (from Se to Ru) and 1 La of LaRu₂ (from Ru to Se).", "Alone, the slab of LaRu₂ has rearranged, moving an atom of Ru by 2.6 Å. Its bare levels are that slab's, and the work is measured against it.", "In the joined cell, through much of the slab of LaRu₂, some distances between neighbours have changed by about 0.4 Å beyond any strain, so it may no longer have the structure that is named."]}, "run_times": ["structure search with the learned potential PET-MAD and D3 (143 atoms): 359 s on 16 vCPUs (Intel Xeon).", "r²SCAN+rVV10 potentials and edges of a bulk crystal in our DFT code (20 atoms): 27 s on 16 vCPUs (AMD EPYC).", "HSE06 band edges of a bulk crystal in our DFT code (20 atoms): 43 s on 16 vCPUs (AMD EPYC).", "r²SCAN+rVV10 relaxation of a slab in our DFT code, 10 runs (63 to 143 atoms): 108 to 3,244 s each on 16 vCPUs (AMD EPYC, Intel Xeon).", "r²SCAN+rVV10 single point of a slab in our DFT code, 3 runs (143 atoms): 440 to 564 s each on 60 vCPUs (Intel Xeon).", "r²SCAN+rVV10 single point of a slab in our DFT code, 4 runs (63 to 80 atoms): 96 to 148 s each on 16 vCPUs (AMD EPYC)."]}